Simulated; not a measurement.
{"material": "P-3m1 CaMg₂As₂(0001) on Pm-3m TlCl(110)", "family": "junctions of semiconductors and insulators", "design": {"substrate": "TlCl", "film": "CaMg2As2", "fit": 1}, "method": "One abrupt interface between two stoichiometric slabs in vacuum, at 0 K, with the film strained to the substrate. Indices are on the axes of each space group's standard setting. Each crystal was relaxed beforehand in r²SCAN+rVV10 in VASP. The learned potential PET-MAD ranked its faces and endings, and with D3 chose the arrangement, and but for magnetic metals and some other magnets set the film's thinning and inner displacements and each slab's far face, which DFT holds as they are. r²SCAN+rVV10 in our DFT code (PAW, 480 eV, dipole correction) relaxed up to 6 Å on each side of the interface, and the same atoms of each slab alone, for up to three pairs of endings. The values are those of the pair with the highest work of separation less the cost of its two cuts, which is the potential's less what the bare slabs gain in DFT. Band edges are those of the unstrained bulk crystals in HSE06, plus any spin–orbit shift, lined up by the atoms' potentials in each slab's middle, and followed to the interface along any field there. The spin–orbit shifts of TlCl are HSE06's own, on that build. They're how far the whole zone's edges move, against the mean potential, when the coupling is turned on. The spin–orbit shifts of CaMg₂As₂ are from r²SCAN in VASP.", "check_against_measurements": {"summary": "The valence offsets were compared with published measurements on 103 pairs, whatever face was measured, and the conduction offsets on 40, many of them derived from measured gaps. They were 0.91 and 0.93 eV off (root mean square). Half of the valence offsets were within 0.38 eV, but 19 missed by over 1 eV, and the worst by 3.9 eV. Sorted afterwards, those with a face that is said to be made neutral by a partly filled plane, or with a warning of a field, did no better than predicting no change, and those with a gap of over 6 eV were about 1.2 eV off. The work and the dipole are unchecked. About a fifth of the library was added after this comparison: most of its magnets, ordered alloys and semimetals, every crystal of over 24 atoms, and those with Pr, Nd or a noble gas.", "properties": {"valence offset": {"bar": "missed, with a mean error in a change of 0.92 eV, against a bar of 0.35 and 1.76 for predicting no change", "least_change_taken_as_resolved": "0.95 eV"}, "conduction offset": {"bar": "missed, with a mean error in a change of 0.70 eV, against a bar of 0.35 and 1.42 for predicting no change", "least_change_taken_as_resolved": "0.95 eV"}}}, "warnings": ["Nothing tests how far the two crystals would react in time, or whether this interface could be grown. Other faces, endings or oxygen contents can give very different values."], "caution": "Some of these results are doubtful; see the notes after them.", "substrate": {"formula": "TlCl", "space_group": "Pm-3m", "lattice_lengths_A": [3.796, 3.796, 3.796], "face": "(110)", "cells_in_the_ending": 1, "outer_planes_before_relaxing": "TlCl, TlCl at 2.7 Å", "on_the_relaxed_bare_face": "each element's outermost atom lies at a depth of 0.0 Å for Tl and 0.0 Å for Cl", "hse06_gap_eV": 2.22, "r2scan_rvv10_gap_without_spin_orbit_coupling_eV": 2.37, "spin_orbit_coupling_included": true, "bare_ionisation_energy_eV": 6.01, "bare_electron_affinity_eV": 3.79}, "film": {"formula": "CaMg2As2", "space_group": "P-3m1", "lattice_lengths_A": [4.335, 4.335, 7.099], "face": "(0001)", "cells_in_the_ending": 1, "outer_planes_before_relaxing": "Mg, As at 0.8 Å, Ca at 2.6 Å", "on_the_relaxed_bare_face": "each element's outermost atom lies at a depth of 0.0 Å for Mg, 0.6 Å for As and 2.5 Å for Ca", "note": "The lattice lengths are the unstrained crystal's, and the bare levels the strained film's.", "hse06_gap_eV": 1.84, "r2scan_rvv10_gap_without_spin_orbit_coupling_eV": 1.64, "spin_orbit_coupling_included": true, "bare_ionisation_energy_eV": 3.94, "bare_electron_affinity_eV": 2.1}, "fit": "5 cells of CaMg₂As₂(0001) on 4 of TlCl(110), with [1-100] along [001], in 81.5 Å² and 131 atoms; the film is strained by +1.1% and −0.9% in the plane and +0.0% along its normal", "values": {"valence_offset_eV": 2.13, "conduction_offset_eV": 1.76, "work_of_separation_J_per_m2": 0.7, "shortest_distance_across_A": 2.46, "interface_dipole_eV": 0.06, "alignment": "staggered (type II), with the lower conduction edge in TlCl and the higher valence edge in CaMg₂As₂"}, "standard_errors": {}, "definitions": {"valence_offset_eV": "The film's valence edge less the substrate's.", "conduction_offset_eV": "The film's conduction edge less the substrate's.", "work_of_separation_J_per_m2": "The energy to part the interface into two relaxed slabs, with the film still strained.", "shortest_distance_across_A": "The shortest distance between an atom of the substrate and one of the film.", "interface_dipole_eV": "How far joining raises the film's levels against the substrate's, from where a common vacuum level puts them."}, "search": ["the learned potential PET-MAD, with D3's dispersion, relaxed 32 placings, and has a work of separation of 0.76 J/m² for this one", "TlCl ends, before relaxing and in one cell of its face, in TlCl, TlCl at 2.7 Å", "CaMg₂As₂ ends, before relaxing and in one cell of its face, in Mg, As at 0.8 Å, Ca at 2.6 Å"], "other_endings": [], "bonding": "shortest distance across 2.46 Å (Mg–Cl, the film's atom first); contacts within 1.17 times their covalent radii and 0.7 Å of both atoms' shortest: Mg–Cl 4.9 per nm² at 2.46–2.58 Å", "structure": {"cell_A": [[-7.592, 0.0, 0.0], [-3.796, -10.737, 0.0], [0.0, 0.0, 51.2]], "symbols": "Tl Cl Tl Cl Tl Cl Tl Cl Tl Cl Tl Cl Tl Cl Tl Cl Tl Cl Tl Cl Tl Cl Tl Cl Tl Cl Tl Cl Tl Cl Tl Cl Tl Cl Tl Cl Tl Cl Tl Cl Tl Cl Tl Cl Tl Cl Tl Cl Tl Cl Tl Cl Tl Cl Tl Cl Mg As Ca As Mg Mg As Ca As Mg Mg As Ca As Mg Mg As Ca As Mg Mg As Ca As Mg Mg As Ca As Mg Mg As Ca As Mg Mg As Ca As Mg Mg As Ca As Mg Mg As Ca As Mg Mg As Ca As Mg Mg As Ca As Mg Mg As Ca As Mg Mg As Ca As Mg Mg As Ca As Mg", "substrate_atoms": 56, "positions_from_the_learned_potential_A": [[-7.6, -5.37, 6.64], [-5.7, -2.68, 6.71], [-7.59, -2.68, 9.33], [-5.7, -5.37, 9.27], [-7.59, -5.37, 12.08], [-5.69, -2.68, 12.08], [-7.59, -2.68, 14.76], [-5.69, -5.37, 14.76], [-7.59, -5.37, 17.45], [-5.69, -2.68, 17.45], [-7.61, -2.79, 20.12], [-5.71, -5.34, 20.11], [-7.69, -5.67, 22.83], [-5.69, -2.49, 22.91], [-3.81, -5.37, 6.64], [-1.91, -2.68, 6.71], [-3.79, -2.68, 9.33], [-1.9, -5.37, 9.27], [-3.8, -5.37, 12.08], [-1.9, -2.68, 12.08], [-3.8, -2.68, 14.76], [-1.9, -5.37, 14.76], [-3.8, -5.37, 17.45], [-1.9, -2.68, 17.45], [-3.79, -2.62, 20.08], [-9.5, -5.4, 20.11], [-3.9, -5.05, 22.84], [-1.81, -2.9, 23.07], [-3.81, -0.0, 6.64], [-5.7, -8.05, 6.71], [-7.59, -8.05, 9.33], [-5.7, -10.74, 9.27], [-3.8, 0.0, 12.08], [-5.69, -8.05, 12.08], [-7.59, -8.05, 14.76], [-1.9, 0.0, 14.76], [-3.8, 0.0, 17.45], [-5.69, -8.05, 17.45], [-7.59, -8.12, 20.07], [-1.82, -0.0, 20.15], [-3.68, -0.0, 22.95], [-5.62, -7.84, 23.06], [-0.01, -0.0, 6.64], [-9.5, -8.05, 6.71], [-3.79, -8.05, 9.33], [-9.49, -10.74, 9.27], [0.0, 0.0, 12.08], [-9.49, -8.05, 12.08], [-3.8, -8.05, 14.76], [-5.69, 0.0, 14.76], [0.0, 0.0, 17.45], [-9.49, -8.05, 17.45], [-3.82, -7.94, 20.12], [-5.75, -0.0, 20.21], [-3.82, -10.74, 22.75], [-9.48, -8.25, 22.92], [-7.9, -2.15, 44.56], [-1.58, -0.01, 43.94], [-6.63, -0.01, 42.11], [-7.89, -2.15, 40.36], [-1.58, -0.01, 39.54], [-7.89, -2.15, 37.64], [-1.58, -0.0, 36.82], [-6.63, -0.01, 35.04], [-7.89, -2.15, 33.26], [-1.58, -0.01, 32.44], [-7.89, -2.15, 30.54], [-1.59, -0.0, 29.73], [-6.57, -0.0, 28.01], [-7.85, -2.11, 26.41], [-1.53, -0.01, 25.78], [-4.1, -4.3, 44.56], [-5.38, -2.15, 43.94], [-2.83, -2.15, 42.11], [-4.09, -4.3, 40.36], [-5.37, -2.15, 39.54], [-4.09, -4.3, 37.64], [-5.37, -2.15, 36.82], [-2.84, -2.15, 35.04], [-4.09, -4.3, 33.26], [-5.37, -2.15, 32.44], [-4.09, -4.3, 30.54], [-5.36, -2.16, 29.74], [-2.87, -2.19, 27.99], [-4.14, -4.42, 26.06], [-5.44, -2.26, 25.34], [-4.1, -8.59, 44.56], [-5.38, -6.45, 43.94], [-2.83, -6.45, 42.11], [-4.09, -8.6, 40.36], [-5.37, -6.45, 39.54], [-4.09, -8.59, 37.64], [-5.37, -6.45, 36.82], [-2.84, -6.45, 35.04], [-4.09, -8.6, 33.26], [-5.37, -6.45, 32.44], [-4.09, -8.59, 30.54], [-5.38, -6.44, 29.73], [-2.83, -6.41, 27.92], [-4.05, -8.64, 26.41], [-5.42, -6.73, 25.36], [-7.9, -6.45, 44.56], [-1.58, -4.3, 43.94], [-6.63, -4.3, 42.11], [-7.89, -6.45, 40.36], [-1.58, -4.3, 39.54], [-7.89, -6.45, 37.64], [-1.58, -4.3, 36.82], [-6.63, -4.3, 35.04], [-7.89, -6.45, 33.26], [-1.58, -4.3, 32.44], [-7.89, -6.45, 30.54], [-1.58, -4.31, 29.74], [-6.63, -4.33, 27.92], [-7.93, -6.33, 26.06], [-1.62, -4.02, 25.36], [-4.1, -0.0, 44.56], [-9.18, -8.6, 43.94], [-6.63, -8.6, 42.11], [-4.09, -0.01, 40.36], [-9.17, -8.6, 39.54], [-4.09, -0.0, 37.64], [-9.17, -8.59, 36.82], [-6.63, -8.6, 35.04], [-4.09, -0.01, 33.26], [-9.17, -8.6, 32.44], [-4.09, -0.0, 30.54], [-9.16, -8.59, 29.74], [-6.67, -8.55, 27.99], [-4.13, -0.01, 26.04], [-9.24, -8.49, 25.35]], "relaxed_positions_A": [[-7.6, -5.37, 6.64], [-5.7, -2.68, 6.71], [-7.59, -2.68, 9.33], [-5.7, -5.37, 9.27], [-7.59, -5.37, 12.08], [-5.69, -2.68, 12.08], [-7.59, -2.68, 14.76], [-5.69, -5.37, 14.76], [-7.59, -5.37, 17.45], [-5.69, -2.68, 17.45], [-7.61, -2.81, 20.14], [-5.7, -5.33, 20.05], [-7.69, -5.68, 22.85], [-5.67, -2.46, 22.88], [-3.81, -5.37, 6.64], [-1.91, -2.68, 6.71], [-3.79, -2.68, 9.33], [-1.9, -5.37, 9.27], [-3.8, -5.37, 12.08], [-1.9, -2.68, 12.08], [-3.8, -2.68, 14.76], [-1.9, -5.37, 14.76], [-3.8, -5.37, 17.45], [-1.9, -2.68, 17.45], [-3.78, -2.6, 20.09], [-9.5, -5.41, 20.05], [-3.9, -5.06, 22.85], [-1.82, -2.91, 23.02], [-3.81, -0.0, 6.64], [-5.7, -8.05, 6.71], [-7.59, -8.05, 9.33], [-5.7, -10.74, 9.27], [-3.8, 0.0, 12.08], [-5.69, -8.05, 12.08], [-7.59, -8.05, 14.76], [-1.9, 0.0, 14.76], [-3.8, 0.0, 17.45], [-5.69, -8.05, 17.45], [-7.58, -8.13, 20.09], [-1.81, -0.0, 20.09], [-3.65, -0.0, 22.95], [-5.62, -7.83, 23.02], [-0.01, -0.0, 6.64], [-9.5, -8.05, 6.71], [-3.79, -8.05, 9.33], [-9.49, -10.74, 9.27], [0.0, 0.0, 12.08], [-9.49, -8.05, 12.08], [-3.8, -8.05, 14.76], [-5.69, 0.0, 14.76], [0.0, 0.0, 17.45], [-9.49, -8.05, 17.45], [-3.82, -7.92, 20.14], [-5.73, -0.0, 20.16], [-3.83, -10.74, 22.77], [-9.47, -8.28, 22.88], [-7.91, -2.15, 44.58], [-1.6, -0.01, 43.97], [-6.64, -0.0, 42.13], [-7.9, -2.15, 40.39], [-1.59, -0.01, 39.57], [-7.9, -2.15, 37.67], [-1.59, -0.0, 36.85], [-6.64, -0.01, 35.07], [-7.9, -2.15, 33.29], [-1.59, -0.01, 32.47], [-7.9, -2.15, 30.57], [-1.6, -0.0, 29.75], [-6.59, -0.0, 28.02], [-7.86, -2.11, 26.37], [-1.55, -0.0, 25.77], [-4.11, -4.3, 44.58], [-5.39, -2.15, 43.97], [-2.84, -2.15, 42.13], [-4.11, -4.3, 40.39], [-5.39, -2.15, 39.57], [-4.11, -4.3, 37.67], [-5.39, -2.15, 36.85], [-2.85, -2.15, 35.07], [-4.11, -4.3, 33.29], [-5.39, -2.15, 32.47], [-4.11, -4.3, 30.57], [-5.37, -2.16, 29.75], [-2.88, -2.2, 28.0], [-4.15, -4.42, 26.02], [-5.45, -2.25, 25.33], [-4.11, -8.59, 44.58], [-5.39, -6.45, 43.97], [-2.84, -6.45, 42.13], [-4.11, -8.6, 40.39], [-5.39, -6.45, 39.57], [-4.11, -8.59, 37.67], [-5.39, -6.45, 36.85], [-2.85, -6.45, 35.07], [-4.11, -8.6, 33.29], [-5.39, -6.45, 32.47], [-4.11, -8.59, 30.57], [-5.39, -6.44, 29.75], [-2.85, -6.42, 27.93], [-4.07, -8.64, 26.37], [-5.42, -6.72, 25.34], [-7.91, -6.45, 44.58], [-1.6, -4.3, 43.97], [-6.64, -4.3, 42.13], [-7.9, -6.45, 40.39], [-1.59, -4.3, 39.57], [-7.9, -6.45, 37.67], [-1.59, -4.3, 36.85], [-6.64, -4.3, 35.07], [-7.9, -6.45, 33.29], [-1.59, -4.3, 32.47], [-7.9, -6.45, 30.57], [-1.59, -4.31, 29.75], [-6.64, -4.33, 27.93], [-7.95, -6.33, 26.02], [-1.62, -4.02, 25.34], [-4.11, -0.0, 44.58], [-9.19, -8.6, 43.97], [-6.64, -8.59, 42.13], [-4.11, -0.01, 40.39], [-9.18, -8.6, 39.57], [-4.11, -0.0, 37.67], [-9.18, -8.59, 36.85], [-6.64, -8.6, 35.07], [-4.11, -0.01, 33.29], [-9.18, -8.6, 32.47], [-4.11, -0.0, 30.57], [-9.17, -8.58, 29.75], [-6.67, -8.55, 28.0], [-4.14, -0.0, 26.02], [-9.25, -8.5, 25.33]], "largest_force_eV_per_A": 0.064}, "notes_on_the_results": {"warnings": ["The comparison with measurements had no search of the whole zone, and took every spin–orbit shift from r²SCAN, so it doesn't test how the edges of TlCl are found here."]}, "run_times": ["structure search with the learned potential PET-MAD and D3 (131 atoms): 137 s on 16 vCPUs (AMD EPYC).", "r²SCAN+rVV10 potentials and edges of a bulk crystal in our DFT code, 2 runs (2 to 5 atoms): 4 to 8 s each on 16 vCPUs (AMD EPYC).", "HSE06 band edges of a bulk crystal in our DFT code, 2 runs (2 to 5 atoms): 4 to 8 s each on 16 vCPUs (AMD EPYC).", "r²SCAN+rVV10 relaxation of a slab in our DFT code, 3 runs (56 to 131 atoms): 23 to 210 s each on 16 vCPUs (AMD EPYC).", "r²SCAN+rVV10 single point of a slab in our DFT code, 3 runs (56 to 131 atoms): 15 to 209 s each on 16 vCPUs (AMD EPYC).", "HSE06 band edges of TlCl, at listed points and over the zone, in our DFT code (2 atoms): 6 s on 16 vCPUs (AMD EPYC).", "HSE06 band edges of TlCl over the zone, without and with spin–orbit coupling, each started from r²SCAN, in our DFT code (2 atoms): 19 s on 16 vCPUs (Intel Xeon).", "HSE06 band edges of CaMg₂As₂, at listed points and over the zone, in our DFT code (5 atoms): 11 s on 16 vCPUs (AMD EPYC)."]}